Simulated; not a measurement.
{"property": "nucleation of a metal on a surface: a small cluster, flat against heaped", "metal": "Al", "atoms": 2, "substrate": "monolayer WSe₂", "series": ["Al clusters on monolayer WSe₂, by the number of atoms", "Clusters of 2 atoms on monolayer WSe₂, by the metal", "Clusters of 2 Al atoms, by the substrate"], "slab": "It's one free-standing layer. Its cell has 48 atoms.", "method": "Plane-wave PAW DFT, with a dipole correction, a 2×2 k-mesh and 0.03 eV of Gaussian smearing, from which the energies are extrapolated to none. r²SCAN+rVV10 (cutoff 450 eV) chose the structures. PBEsol (420 eV) and rev-vdW-DF2 (420 eV) relaxed those again wherever they give a value, with no wider search. Each of these has its own lattice constant. HSE06+D3(BJ) (420 eV) gives single points on r²SCAN+rVV10's structures. In the DFT code each final energy had a search for lower electronic states with collinear spins, which doesn't try every magnetic order. There is no spin–orbit, zero-point or thermal term, and no vibrations were calculated. The free atom is in each method's lowest state, which needn't be the real atom's.", "search": "The learned potentials PET-MAD-S v1.6.0 and PET-OMat-S v1.0.0 (with D3) and a third one relaxed 350 random, grown and altered starts, and any that split or came within 4.3 Å of its periodic image was dropped. r²SCAN+rVV10 at 450 eV on a 1×1 k-mesh shifted off Γ began to relax 10 of their low structures, and went on with 8, of which 2 had the full settings. A potential also chose some of the relaxations' steps, but every structure here ends on DFT's own forces (at most 0.06 eV/Å, or 0.08 in the other relaxed methods).", "definitions": "A cluster is heaped if an atom sits on top of others, or stands over 1.2 Å above one and clearly further from the slab, so an upright one counts. Any other is called flat, and can be tilted, puckered or even three-dimensional. Either may be a saddle. One under which a bond of the slab has parted counts apart, as reacted. Reactions, alloying and defects weren't searched for. But for their difference, the energies are of the lower of flat and heaped, and a positive binding is a gain.", "known_errors": "This method missed our own marks against measurements. In r²SCAN+rVV10, dimers' binding on metals had a median error of 47% (0.09 eV; always guessing the measured median gives 34%), too strong in 6 of 14, with the right sign in 10 of 11 changes over 0.1 eV. Lone atoms' binding, nearly all on metals, had a median error of 26% (0.53 eV; always guessing the measured median gives 15%), too strong in 21 of 26, with the right sign in 48 of 62 changes over 0.1 eV. Whether the flat cluster of six is the lower gave the observed wetting in 50 of 59 pairs, and wrongly said 'wets' in 9 and 'does not wet' in 0, while guessing that metals alone are wetted gets 50. No nitride, silica or passivated face was among these. A search of twice the effort from another seed, on 25 random pairs of this sort, ended over 0.1 eV lower for 8 of 129 structures and as much higher for 1 (by at most 1.2 eV, or 11% of that one's binding against free atoms). It found 6 forms that the first hadn't, and missed 3. With a denser mesh (and a metal one layer thicker) or a wider sheet, the binding per atom of 12 clusters of four against free atoms moved by at most 0.09 eV (2%). Heaped less flat moved by at most 0.11 eV (10% of its mean size), but for one case whose new search missed the lowest heap, by 2.0 eV.", "doubts": ["Some of these results are doubtful; see the notes after them."], "energies_eV": {"binding per atom, against lone adatoms": {"r²SCAN+rVV10": 0.41, "PBEsol": 0.29, "rev-vdW-DF2": 0.3, "HSE06+D3(BJ)": 0.4}, "binding of the last atom, against a lone adatom": {"r²SCAN+rVV10": 0.82, "PBEsol": 0.58, "rev-vdW-DF2": 0.59, "HSE06+D3(BJ)": 0.8}, "energy per atom over the bulk metal": {"r²SCAN+rVV10": 2.33, "PBEsol": 2.28, "rev-vdW-DF2": 1.98}, "binding per atom, against free atoms": {"r²SCAN+rVV10": 1.41, "PBEsol": 1.53, "rev-vdW-DF2": 1.37, "HSE06+D3(BJ)": 1.58}}, "agreement_on_the_sign": {"binding per atom, against lone adatoms": "all 4 methods agree"}, "forms_not_found": {"heaped": "Of the heaped structures that r²SCAN+rVV10 followed, 4 became flat."}, "structures_in_r²SCAN+rVV10": {"surface_cell_ang": [[13.2, 0.0], [6.6, 11.43]], "flat": {"shape": "a line", "raised_atoms": 0, "distances_between_neighbours_ang": [2.7], "each_atom's_nearest_in_the_slab_ang": ["Se 2.85, Se 2.89", "Se 2.58"], "heights_over_the_clean_slab's_highest_atom_but_H_ang": [2.35, 2.56], "largest_move_of_a_slab_atom_but_H_ang": 0.03, "bader_charge_e": 0.65, "atoms'_Hirshfeld_moments_muB": [0.6, 0.7], "moment_of_the_cell_muB": 2.0, "highest_filled_and_lowest_empty_level_on_the_mesh_from_the_vacuum_eV": [-4.18, -3.64], "binding_within_the_cluster_lifted_off_and_frozen_eV": 1.63, "binding_of_that_frozen_cluster_to_the_slab_eV": 1.2, "distance_to_its_periodic_image_ang": 10.9, "atoms_from_its_middle_ang": ["Al -1.14 0.72 -0.11", "Al 1.14 -0.72 0.11"], "nearest_slab_atoms_ang": ["Se 1.23 -0.70 -2.47", "Se -0.40 2.14 -2.45", "Se -2.05 -0.71 -2.45"]}}, "states_in_HSE06+D3(BJ)": {"flat": {"moment_of_the_cell_muB": 2.0, "highest_filled_and_lowest_empty_level_on_the_mesh_from_the_vacuum_eV": [-4.14, -3.42]}, "clean slab": {"band_edges_from_the_vacuum_on_a_3x3_mesh_through_Gamma_eV": [-5.48, -3.44]}}, "lone_adatom": {"binding_against_the_free_atom_eV": {"r²SCAN+rVV10": 1.0, "PBEsol": 1.24, "rev-vdW-DF2": 1.07, "HSE06+D3(BJ)": 1.18}, "in_r²SCAN+rVV10": {"each_atom's_nearest_in_the_slab_ang": ["Se 2.66, Se 2.68, Se 3.05"], "heights_over_the_clean_slab's_highest_atom_but_H_ang": [2.01], "largest_move_of_a_slab_atom_but_H_ang": 0.05, "bader_charge_e": 0.71, "atoms'_Hirshfeld_moments_muB": [0.2], "moment_of_the_cell_muB": 1.0, "highest_filled_and_lowest_empty_level_on_the_mesh_from_the_vacuum_eV": [-3.65, -3.43]}}, "free_atom's_unpaired_electrons": {"r²SCAN+rVV10": 1.0, "PBEsol": 1.0, "rev-vdW-DF2": 1.0, "HSE06+D3(BJ)": 1.0}, "bulk_metal_cohesive_energy_eV": {"r²SCAN+rVV10": 3.74, "PBEsol": 3.81, "rev-vdW-DF2": 3.35}, "clean_slab_in_r²SCAN+rVV10": {"band_edges_from_the_vacuum_on_a_3x3_mesh_through_Gamma_eV": [-5.35, -3.64]}, "notes_on_the_results": {"doubts": ["The program questioned the state or energy of the lone adatom in r²SCAN+rVV10 (unconfirmed_state), the lone adatom in HSE06+D3(BJ) (dispersion_reference_change, unconfirmed_state) and the flat cluster in HSE06+D3(BJ) (dispersion_reference_change)."]}, "run_times": ["relaxations with a learned potential, and not DFT, 5 runs (49 to 50 atoms): 1 to 10 s each on one shared H100.", "search for a cluster's structures on the learned potential PET-MAD-S v1.6.0, 2 runs (49 to 50 atoms): 59 to 166 s each on 8 vCPUs (AMD EPYC, Intel Xeon).", "search for a cluster's structures on the learned potential PET-OMat-S v1.0.0, 2 runs (49 to 50 atoms): 50 to 194 s each on 8 vCPUs (AMD EPYC, Intel Xeon).", "r²SCAN+rVV10 points of a first look at a cluster, in the DFT code, 4 runs (49 to 50 atoms): 81 to 115 s each on 8 vCPUs (AMD EPYC).", "r²SCAN+rVV10 points of a first look at a cluster (first steps chosen on PET-MAD-S v1.6.0, corrected to them), in the DFT code, 4 runs (49 to 50 atoms): 95 to 235 s each on 8 vCPUs (AMD EPYC).", "r²SCAN+rVV10 points of a first look at a cluster (first steps chosen on PET-OMat-S v1.0.0, corrected to them), in the DFT code, 7 runs (49 to 50 atoms): 100 to 262 s each on 8 vCPUs (AMD EPYC, Intel Xeon).", "r²SCAN+rVV10 points that relax a cluster, in the DFT code, 3 runs (49 to 50 atoms): 89 to 353 s each on 8 vCPUs (AMD EPYC, Intel Xeon).", "r²SCAN+rVV10 points that relax a cluster (first steps chosen on PET-OMat-S v1.0.0, corrected to them), in the DFT code, 6 runs (49 to 50 atoms): 114 to 755 s each on 8 vCPUs (AMD EPYC, Intel Xeon).", "r²SCAN+rVV10 points that relax a cluster (first steps chosen on PET-MAD-S v1.6.0, corrected to them), in the DFT code, 3 runs (49 to 50 atoms): 86 to 196 s each on 8 vCPUs (AMD EPYC, Intel Xeon).", "r²SCAN+rVV10 points that relax a cluster, with the search for lower states, in the DFT code, 2 runs (50 atoms): 446 to 543 s each on 16 vCPUs (Intel Xeon).", "PBEsol points that relax a cluster, with the search for lower states, in the DFT code (50 atoms): 156 s on 16 vCPUs (AMD EPYC).", "rev-vdW-DF2 points that relax a cluster, with the search for lower states, in the DFT code (50 atoms): 533 s on 16 vCPUs (AMD EPYC).", "HSE06+D3(BJ) single point of a cluster on its slab, with the search for lower states, in the DFT code, 2 runs (49 to 50 atoms): 56 to 58 s each on one H200.", "r²SCAN+rVV10 single points of a cluster lifted off its slab, with the search for lower states, in the DFT code (2 atoms): 111 s on 8 vCPUs (AMD EPYC).", "r²SCAN+rVV10 scan of a sheet's lattice constant in the DFT code (3 atoms): 15 s on 8 vCPUs (AMD EPYC).", "r²SCAN+rVV10 relaxation of a clean slab (48 atoms): 223 s on 16 vCPUs (AMD EPYC).", "test of whether clusters break a slab's bonds, on the learned potential PET-MAD-S v1.6.0 (52 atoms): 82 s on 4 vCPUs (AMD EPYC).", "test of whether clusters break a slab's bonds, on the learned potential PET-OMat-S v1.0.0 (52 atoms): 58 s on 4 vCPUs (AMD EPYC).", "drawing of a cluster's random starts, 14 runs (49 to 54 atoms): 2 to 3 s each on 4 vCPUs (AMD EPYC).", "r²SCAN+rVV10 points that relax a cluster, with the search for lower states (first steps chosen on PET-OMat-S v1.0.0, corrected to them), in the DFT code (49 atoms): 452 s on 16 vCPUs (AMD EPYC).", "r²SCAN+rVV10 points that relax a cluster, with the search for lower states (first steps chosen on PET-MAD-S v1.6.0, corrected to them), in the DFT code (49 atoms): 511 s on 16 vCPUs (AMD EPYC).", "PBEsol scan of a sheet's lattice constant in the DFT code (3 atoms): 18 s on 8 vCPUs (AMD EPYC).", "PBEsol relaxation of a clean slab, 2 runs (48 atoms): 10 to 51 s each on 16 vCPUs (AMD EPYC).", "PBEsol points that relax a cluster, with the search for lower states (first steps chosen on PET-MAD-S v1.6.0, corrected to them), in the DFT code (49 atoms): 211 s on 16 vCPUs (AMD EPYC).", "rev-vdW-DF2 scan of a sheet's lattice constant in the DFT code (3 atoms): 22 s on 8 vCPUs (AMD EPYC).", "rev-vdW-DF2 relaxation of a clean slab, 2 runs (48 atoms): 14 to 85 s each on 16 vCPUs (AMD EPYC).", "rev-vdW-DF2 points that relax a cluster, with the search for lower states (first steps chosen on PET-MAD-S v1.6.0, corrected to them), in the DFT code (49 atoms): 269 s on 16 vCPUs (AMD EPYC).", "r²SCAN+rVV10 single point of a clean slab, with the search for lower states, in the DFT code (48 atoms): 201 s on 16 vCPUs (AMD EPYC).", "r²SCAN+rVV10 states of a free atom in the DFT code (1 atoms): 222 s on 8 vCPUs (AMD EPYC).", "r²SCAN+rVV10 relaxation of a bulk metal in the DFT code (1 atoms): 7 s on 8 vCPUs (AMD EPYC).", "r²SCAN+rVV10 single point of a clean slab, for its band edges, in the DFT code (48 atoms): 7 s on one H200.", "PBEsol single point of a clean slab, with the search for lower states, in the DFT code (48 atoms): 54 s on 16 vCPUs (AMD EPYC).", "PBEsol states of a free atom in the DFT code (1 atoms): 65 s on 8 vCPUs (AMD EPYC).", "PBEsol relaxation of a bulk metal in the DFT code (1 atoms): 5 s on 8 vCPUs (AMD EPYC).", "rev-vdW-DF2 single point of a clean slab, with the search for lower states, in the DFT code (48 atoms): 63 s on 16 vCPUs (AMD EPYC).", "rev-vdW-DF2 states of a free atom in the DFT code (1 atoms): 147 s on 8 vCPUs (AMD EPYC).", "rev-vdW-DF2 relaxation of a bulk metal in the DFT code (1 atoms): 6 s on 8 vCPUs (AMD EPYC).", "HSE06+D3(BJ) single point of a clean slab, with the search for lower states, in the DFT code (48 atoms): 40 s on one H200.", "HSE06+D3(BJ) states of a free atom in the DFT code (1 atoms): 56 s on 8 vCPUs (AMD EPYC).", "HSE06+D3(BJ) single point of a clean slab, for its band edges, in the DFT code (48 atoms): 12 s on one H200."]}